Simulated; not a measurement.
{"what": "One O atom of 5 eV hits bare TiN(100), along the normal, as an ion from a plasma would", "aimed_at": "a point 0.1 Å from the highest Ti atom", "series": "Other records change one of the energy, the projectile, the angle, the aim and the surface.", "method": "Born–Oppenheimer dynamics on r²SCAN forces from plane-wave PAW DFT in VASP, at a cutoff of 400 eV, with the PAW files Ti_sv_GW, N_GW_new and O_GW_new, the Γ point, Gaussian smearing of 0.2 eV and no dipole correction. Our script moved the atoms by velocity Verlet, with a varying time step. The slab was relaxed in r²SCAN, to forces of 0.03 eV/Å, and starts at rest, with no thermal or zero-point motion. The O arrives as a neutral atom with 5 eV far from the surface, and stands for an ion that has been neutralised on its way in. It starts 1.0 Å beyond a bond's length, without spin, which the metal would soon quench, and at the speed that gives the total energy of the spin-polarised atom far away. The atoms at the slab's back are on weak springs, with friction and a mass of at least 16 daltons, so that they take up the shock as a deep solid would. Atoms over 5.3 Å to the side of the first contact have a weaker friction, which takes up what would have spread sideways, unless the projectile has touched them or they're off their sites. Spin-polarised states are tried as atoms come loose, but only for H and for those with two or more unpaired electrons when free, and not always for fast ones, which can be taken out from 1 Å beyond a bond's length. If a trial's state is lower, and the atom or group that gains the moment is loose, that gets the difference back as motion, having been pulled back by too high a state. Otherwise the difference is lost. Whatever comes clear of the slab is taken out of the cell, and its energy is corrected for the rest of its way by calculating it and the slab apart. The run ends 60 fs after the last atom had 1 eV or was on its way out, or at a limit of time or steps. It goes on for up to 510 fs after the hardest collision while a halogen, or a projectile heavier than He, is driven in and most of the energy is potential, since it may then rebound. If a bond has changed, an atom other than H is over 2 Å from its place, or the slab has gained or lost an atom, it's then relaxed with its back held, which is a sudden quench.", "surface": "The slab was cut from the bulk crystal, with 4 atomic layers. The lowest 2 are held at the bulk's places. For this impact it was repeated sideways, to 2.5 times the area and thickened by 2.1 Å of its crystal. The cell is Ti₁₀₀N₁₀₀, over 178 Å², and 8.5 Å thick. Here only 40 atoms count as its back, and the rest are free.", "known_errors": "This is one trajectory, and no yield or mean. The first collision changes smoothly with the aim and the energy, but what leaves and what damage stays can change wholly with a shift of a few tenths of an Å, as a real surface's vibrations would bring. The surface is undamaged, where one under a plasma is soon disordered. The electrons stay in their ground state, so an ion's neutralisation energy and any heating of the electrons are left out. The usual cells' sizes and frictions were tested with the learned potential NEP89 and a ZBL repulsion, on 780 impacts of Ar at 25 to 75 eV on 13 surfaces, against cells of about 800 to 1,500 atoms, which for the amorphous ones were wider but no deeper. The projectile's fate was the same in 97%, and the energy that it kept differed by a mean 0.4% of the impact's. Where either cell lost an atom off its top, both lost as many in about 70%. The counts of broken bonds differed by 28% of their mean. This sort of impact hasn't been checked against measurements.", "doubts": ["Some of these results are doubtful; see the notes after them."], "depths": "Depths count down from the host's top, which is the highest atom of its own elements in the slab at rest, outside any loose molecule, and are negative above that. Bonds are judged by distance.", "first_atoms_near_the_line_of_flight_in_r²SCAN": [{"atom": "Ti", "depth_Å": 0.18, "off_the_line_by_Å": 0.1, "bonded_to": "5 N", "its_shortest_bond_Å": 1.99, "Bader_charge_e": 1.83}, {"atom": "N", "depth_Å": 2.16, "off_the_line_by_Å": 0.1, "bonded_to": "6 Ti", "its_shortest_bond_Å": 1.99, "Bader_charge_e": -1.83}, {"atom": "Ti", "depth_Å": 4.26, "off_the_line_by_Å": 0.1, "bonded_to": "6 N", "its_shortest_bond_Å": 2.1, "Bader_charge_e": 1.81}, {"atom": "N", "depth_Å": 6.42, "off_the_line_by_Å": 0.1, "bonded_to": "6 Ti", "its_shortest_bond_Å": 2.03, "Bader_charge_e": -1.8}], "outcome_in_r²SCAN": "The O is reflected, and keeps 2.59 eV (51.9% of its energy). Nothing else leaves within 104 fs. No bond is left broken or new.", "the_trajectory_in_r²SCAN": {"fs": 104, "steps": 66, "the_projectile's_greatest_depth_Å": -1.18, "its_closest_approaches_Å": {"N": 2.46, "Ti": 1.2}, "what_came_clear": [{"what": "O", "through": "the top", "clear_after_fs": 45, "kinetic_energy_far_away_eV": 2.59, "degrees_from_the_normal": 9, "turned_by_degrees": 171, "cost_of_the_rest_of_its_way_when_taken_out_eV": 0.5}], "greatest_kinetic_energy_of_one_of_the_slab's_atoms_eV": {"Ti": {"in_the_trajectory": 2.97, "from_a_head-on_collision_of_two_free_atoms": 3.76}, "N": {"in_the_trajectory": 0.21, "from_a_head-on_collision_of_two_free_atoms": 4.98}}, "where_the_energy_is_at_the_end_eV": {"the_motion_of_all_that_left": 2.59, "the_motion_of_all_that_stayed": 0.82, "potential_energy": 1.55, "taken_up_by_friction": 0.1, "lost_by_the_total's_error": -0.08}, "some_steps": {"columns": ["fs", "the projectile's depth, Å", "its kinetic energy, eV", "its nearest atom, Å", "the slab's kinetic energy, eV", "the potential energy, eV"], "rows": [[1.1, -3.01, 5.33, "Ti 3.19", 0.0, -0.34], [8.7, -2.38, 6.46, "Ti 2.53", 0.14, -1.62], [15.4, -1.74, 8.6, "Ti 1.83", 0.75, -4.4], [22.5, -1.18, 0.02, "Ti 1.20", 0.7, 4.39], [25.3, -1.3, 4.13, "Ti 1.38", 2.94, -2.13], [33.6, -1.96, 4.66, "Ti 2.31", 1.89, -1.55], [43.3, -2.61, 3.21, "Ti 3.16", 0.89, 0.94], [84.2, null, null, null, 1.6, 0.84]]}}, "the_hardest_collision": {"about": "The step with the greatest force on the projectile, before anything had left. Its potential energy counts from the slab at rest and the projectile far away, and is a single point in each method on r²SCAN's structures. ", "fs": 22.5, "depth_Å": -1.18, "nearest_atom": "Ti", "distance_Å": 1.2, "r²SCAN_force_eV_per_Å": 57.7, "the_projectile's_kinetic_energy_eV": 0.02, "potential_energy_eV": {"r²SCAN": 4.37, "r²SCAN+rVV10": 4.3, "PBEsol": 4.03, "RPBE": 5.17}, "the_methods'_spread": "1.14 eV, which is 23% of the impact's energy"}, "starting_structure": {"about": "36 atoms at and beneath the first contact, relaxed in r²SCAN. All places are in Cartesian Å, with x and y from the aim, and z from the host's top. The line of flight crosses x = y = 0 at z = -0.18.", "cell": [[12.673, 4.224, 0.0], [-4.224, 12.673, 0.0], [0.0, 0.0, 22.5]], "atoms": ["N 2.02 -0.03 0.00", "N -0.09 2.08 0.00", "N -0.09 -2.15 0.00", "N -2.21 -0.03 0.00", "N 4.13 2.08 0.00", "N 2.02 4.19 0.00", "N 4.13 -2.15 0.00", "N 2.02 -4.26 0.00", "N -2.21 4.19 0.00", "N -4.32 2.08 0.00", "N -2.21 -4.26 0.00", "Ti -0.09 -0.03 -0.18", "Ti 2.02 2.08 -0.18", "Ti 2.02 -2.15 -0.18", "Ti -2.21 2.08 -0.18", "Ti -2.21 -2.15 -0.18", "Ti 4.13 -0.03 -0.18", "Ti -0.09 4.19 -0.18", "Ti -0.09 -4.26 -0.18", "Ti -4.32 -0.03 -0.18", "N -0.09 -0.03 -2.16", "N 2.02 2.08 -2.16", "N 2.02 -2.15 -2.16", "N -2.21 2.08 -2.16", "N -2.21 -2.15 -2.16", "N 4.13 -0.03 -2.16", "N -0.09 4.19 -2.16", "N -0.09 -4.26 -2.16", "Ti 2.02 -0.03 -2.18", "Ti -0.09 2.08 -2.18", "Ti -0.09 -2.15 -2.18", "Ti -2.21 -0.03 -2.18", "Ti -0.09 -0.03 -4.26", "N 2.02 -0.03 -4.28", "N -0.09 2.08 -4.28", "N -0.09 -2.15 -4.28"]}, "notes_on_the_results": {"doubts": ["The total energy rose by up to 0.11 eV (2% of the impact's energy)."]}, "run_times": ["r²SCAN relaxation in VASP, 2 runs (200 atoms): 3,911 to 8,617 s each on 32 vCPUs (AMD EPYC).", "single points of a free atom or molecule in VASP, in several spin states (r²SCAN) (1 atoms): 85 s on 16 vCPUs (AMD EPYC).", "a leg of a r²SCAN trajectory in VASP, 5 runs (201 atoms): 7,369 to 24,592 s each on 32 vCPUs (AMD EPYC).", "single points in VASP (r²SCAN, r²SCAN+rVV10, PBEsol, RPBE), 2 runs (200 to 201 atoms): 2,329 to 2,546 s each on 32 vCPUs (AMD EPYC).", "single points of a free atom or molecule in VASP, in several spin states (r²SCAN, r²SCAN+rVV10, PBEsol, RPBE) (1 atoms): 234 s on 16 vCPUs (AMD EPYC).", "r²SCAN single point in VASP, with Bader's charges by critic2 (200 atoms): 1,158 s on 32 vCPUs (AMD EPYC)."]}